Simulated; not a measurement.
{"property": "segregation of a dopant, solute or vacancy to a planar fault", "host": "W", "host_structure": "bcc", "fault": "coherent twin boundary on (1 1 2)", "guest": "Al on a site of W", "series": ["Guests on sites of W at the coherent twin boundary on (1 1 2) in bcc W"], "definition": "A segregation energy is that of the cell with the guest at a site, less that with it at the reference, 9.1 Å from the fault's middle. A negative one means that the fault binds the guest. The crystal is mirrored across the boundary.", "method": "r²SCAN, with plane waves and PAW, in a fixed periodic cell of 168 sites, in which the faults lie 18 Å apart and the guest 9.0 Å from its images. The learned potential PET-MAD, which knows no charge, relaxed 15 starts, with the guest or its neighbours pushed off each site. r²SCAN relaxed every atom, from each ideal site, keeping each start's symmetry, with each grain's centre held sideways, and also the joint centre of the two twin planes. The plane waves faded out smoothly about a cutoff of 330 eV, with Gaussian smearing of 0.2 eV, and energies are taken to zero width. It was relaxed on 4×4×1 k-points, and its energy is on 7×7×2. The DFT code's search for lower electronic states ran on each final structure, on the coarser mesh, and included magnetic ones. PBEsol and RPBE repeated the main sites as single points on r²SCAN's structures, at 330 and 330 eV. The structures were scaled by 0.995 for PBEsol and 1.009 for RPBE, which brings the pure host to that functional's own volume. There is no spin–orbit coupling, and no vibration or temperature. Neighbours are listed out to 3.35 Å, or to 1.22 times the nearest one's distance if that is more.", "known_errors": "These segregation energies haven't been checked against measurements. Wider or longer cells, or denser k-meshes, moved the energies of ten substitutional solutes in nonmagnetic elemental metals by 0.005 eV (5%) on average, and at most by 0.02. Larger cells weren't tried in compounds. A search with three times the starts and no symmetry changed one of 13 cases drawn at random, none of them an interstitial, by over 0.01 eV. That was Ni in TiN, by 0.06, which can leave its site in several directions. A metal's expansion is an estimate, corrected by the finer mesh's stress and a guessed stiffness, and can differ by 0.05 Å from its relaxed structure's.", "segregation_energy_on_the_site_nearest_the_fault's_middle_eV": {"r2SCAN": 0.076, "PBEsol": 0.092, "RPBE": 0.088}, "agreement": "The methods agree on the sign. They span 0.016, or 19% of their mean size.", "lowest_site_near_the_fault": {"height_ang": -1.37, "segregation_energy_eV": {"r2SCAN": -0.174, "PBEsol": -0.125, "RPBE": -0.142}}, "sites": [{"height_ang": 0.0, "segregation_energy_eV": {"r2SCAN": 0.076, "PBEsol": 0.092, "RPBE": 0.088}, "r2SCAN": {"without_the_guest": {"neighbours_ang": "2 W at 2.744, 6 W at 2.787, 4 W at 3.190, 2 W at 3.215", "bader_charge_e": 0.02}, "neighbours_ang": "1 W at 2.768, 2 W at 2.775, 1 W at 2.795, 4 W at 2.801, 4 W at 3.145, 2 W at 3.219", "move_off_the_site_ang": 0.03, "bader_charge_e": 1.61, "segregation_on_the_coarser_mesh_eV": 0.058}}, {"height_ang": -1.37, "segregation_energy_eV": {"r2SCAN": -0.174, "PBEsol": -0.125, "RPBE": -0.142}, "r2SCAN": {"without_the_guest": {"neighbours_ang": "1 W at 2.721, 2 W at 2.729, 3 W at 2.743, 2 W at 2.788, 1 W at 3.154, 2 W at 3.161, 2 W at 3.190", "bader_charge_e": -0.02}, "neighbours_ang": "1 W at 2.715, 1 W at 2.725, 2 W at 2.731, 1 W at 2.765, 1 W at 2.800, 2 W at 2.829, 1 W at 3.063, 2 W at 3.128, 2 W at 3.152", "move_off_the_site_ang": 0.05, "bader_charge_e": 1.53, "segregation_on_the_coarser_mesh_eV": -0.196}}, {"height_ang": -2.63, "segregation_energy_eV": {"r2SCAN": 0.139}, "r2SCAN": {"without_the_guest": {"neighbours_ang": "2 W at 2.729, 3 W at 2.743, 2 W at 2.752, 1 W at 2.785, 4 W at 3.163, 1 W at 3.172, 1 W at 3.215", "bader_charge_e": 0.0}, "neighbours_ang": "3 W at 2.764, 1 W at 2.770, 3 W at 2.778, 1 W at 2.796, 2 W at 3.114, 2 W at 3.125, 1 W at 3.138, 1 W at 3.196", "move_off_the_site_ang": 0.01, "bader_charge_e": 1.5, "segregation_on_the_coarser_mesh_eV": 0.117}}, {"height_ang": -7.81, "segregation_energy_eV": {"r2SCAN": 0.02}, "r2SCAN": {"without_the_guest": {"neighbours_ang": "7 W at 2.745, 1 W at 2.749, 6 W at 3.170", "bader_charge_e": 0.0}, "neighbours_ang": "4 W at 2.770, 4 W at 2.773, 4 W at 3.132, 2 W at 3.135", "move_off_the_site_ang": 0.0, "bader_charge_e": 1.58, "segregation_on_the_coarser_mesh_eV": 0.023}}, {"height_ang": -9.11, "role": "the reference", "stands_at_eV": 0.0, "r2SCAN": {"without_the_guest": {"neighbours_ang": "8 W at 2.745, 6 W at 3.169", "bader_charge_e": 0.0}, "neighbours_ang": "4 W at 2.769, 4 W at 2.774, 6 W at 3.133", "move_off_the_site_ang": 0.0, "bader_charge_e": 1.58}}], "relaxation_volume_at_the_reference_from_the_cell's_pressure_r2SCAN_ang3": -1.4, "clean_fault_r2SCAN": {"energy_mJ_per_m2": 827, "expansion_along_the_normal_ang": 0.09, "volume_for_each_site_ang3": 16.0}, "perfect_crystal_r2SCAN": {"space_group": "Im-3m (229)", "unstrained_cell_to_which_the_indices_refer": {"a_ang": 3.169, "b_ang": 3.169, "c_ang": 3.169, "alpha": 90.0, "beta": 90.0, "gamma": 90.0}, "bulk_modulus_at_fixed_shape_and_sites_GPa": 319}, "structures_r2SCAN": {"about": "The atoms are those nearest the guest, in Å from it, with z along the fault's normal.", "cell_ang": [[0.0, -8.963, 0.0], [8.233, 4.482, 0.0], [0.0, 0.0, 36.425]], "at_a_height_of_0.0_ang": ["Al 0.000 0.000 0.000", "W -2.768 0.000 0.000", "W -0.862 0.000 -2.638", "W -0.862 0.000 2.638", "W 2.795 0.000 0.000", "W 0.966 -2.245 -1.367", "W 0.966 -2.245 1.367", "W 0.966 2.245 -1.367", "W 0.966 2.245 1.367", "W -1.768 2.222 -1.353", "W -1.768 2.222 1.353", "W -1.768 -2.222 -1.353", "W -1.768 -2.222 1.353", "W 1.862 0.000 -2.625", "W 1.862 0.000 2.625", "W -3.619 0.000 -2.635", "W -3.619 0.000 2.635", "W 0.028 4.482 0.000", "W 0.056 -2.246 -3.937", "W 0.056 -2.246 3.937", "W 0.056 2.246 -3.937", "W 0.056 2.246 3.937", "W 3.709 -2.235 -1.369", "W 3.709 -2.235 1.369", "W 3.709 2.235 -1.369", "W 3.709 2.235 1.369"], "at_the_reference": ["Al 0.000 0.000 0.000", "W -0.922 0.000 -2.609", "W 0.922 0.000 2.609", "W 2.770 0.000 -0.001", "W -2.770 0.000 0.001", "W -0.925 2.266 1.304", "W 0.925 2.266 -1.304", "W -0.925 -2.266 1.304", "W 0.925 -2.266 -1.304", "W -1.806 0.000 2.558", "W 1.806 0.000 -2.558", "W -1.812 2.214 -1.278", "W 1.812 2.214 1.278", "W -1.812 -2.214 -1.278", "W 1.812 -2.214 1.278", "W -3.657 -2.241 1.297", "W 3.657 2.241 -1.297", "W -3.657 2.241 1.297", "W 3.657 -2.241 -1.297", "W 0.000 -4.482 0.000", "W 0.004 2.245 3.884", "W -0.004 2.245 -3.884", "W 0.004 -2.245 3.884", "W -0.004 -2.245 -3.884", "W 3.669 0.000 2.588", "W -3.669 0.000 -2.588"]}, "run_times": ["r²SCAN relaxation of the perfect crystal, in the DFT code (1 atoms): 11 s on 8 vCPUs (AMD EPYC).", "a search of a boundary's structures on the learned potential PET-MAD (28 atoms): 39 s on 16 vCPUs (Intel Xeon).", "r²SCAN relaxation of a fault, with single points of it and of the perfect crystal, in the DFT code (28 atoms): 978 s on 16 vCPUs (AMD EPYC).", "a search of a guest's sites and forms on the learned potential PET-MAD (168 atoms): 53 s on 16 vCPUs (AMD EPYC).", "r²SCAN runs of the wide cell without a guest, in the DFT code, 2 runs (168 atoms): 225 to 742 s each on 16 vCPUs (AMD EPYC, Intel Xeon).", "r²SCAN relaxation and single point of a guest at one site, in the DFT code, 5 runs (168 atoms): 1,156 to 3,245 s each on 32 vCPUs (AMD EPYC, AMD EPYC 9755, Intel Xeon).", "PBEsol search for the perfect crystal's volume, in the DFT code (1 atoms): 5 s on 8 vCPUs (AMD EPYC).", "PBEsol single points on r²SCAN's structures, in the DFT code, 3 runs (168 atoms): 952 to 1,705 s each on 16 vCPUs (AMD EPYC, Intel Xeon 6975P-C).", "RPBE search for the perfect crystal's volume, in the DFT code (1 atoms): 5 s on 8 vCPUs (AMD EPYC).", "RPBE single points on r²SCAN's structures, in the DFT code, 3 runs (168 atoms): 842 to 2,214 s each on 16 vCPUs (AMD EPYC, Intel Xeon Platinum 8488C)."]}